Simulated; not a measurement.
{"material": "R3m BaTiO₃(11-20) on P6₃/mmc InGaO₃(11-20)", "family": "junctions of semiconductors and insulators", "design": {"substrate": "InGaO3", "film": "BaTiO3 R3m", "fit": 1}, "method": "One abrupt interface between two stoichiometric slabs in vacuum, at 0 K, with the film strained to the substrate. Indices are on the axes of each space group's standard setting. Each crystal was relaxed beforehand in r²SCAN+rVV10 in VASP. The learned potential PET-MAD ranked its faces and endings, and with D3 chose the arrangement, and but for magnetic metals and some other magnets set the film's thinning and inner displacements and each slab's far face, which DFT holds as they are. r²SCAN+rVV10 in our DFT code (PAW, 480 eV, dipole correction) relaxed up to 6 Å on each side of the interface, and the same atoms of each slab alone, for up to three pairs of endings. The values are those of the pair with the highest work of separation less the cost of its two cuts, which is the potential's less what the bare slabs gain in DFT. Band edges are those of the unstrained bulk crystals in HSE06, plus any spin–orbit shift from r²SCAN in VASP, lined up by the atoms' potentials in each slab's middle, and followed to the interface along any field there.", "check_against_measurements": {"summary": "The valence offsets were compared with published measurements on 103 pairs, whatever face was measured, and the conduction offsets on 40, many of them derived from measured gaps. They were 0.91 and 0.93 eV off (root mean square). Half of the valence offsets were within 0.38 eV, but 19 missed by over 1 eV, and the worst by 3.9 eV. Sorted afterwards, those with a face that is said to be made neutral by a partly filled plane, or with a warning of a field, did no better than predicting no change, and those with a gap of over 6 eV were about 1.2 eV off. The work and the dipole are unchecked. About a fifth of the library was added after this comparison: most of its magnets, ordered alloys and semimetals, every crystal of over 24 atoms, and those with Pr, Nd or a noble gas.", "properties": {"valence offset": {"bar": "missed, with a mean error in a change of 0.92 eV, against a bar of 0.35 and 1.76 for predicting no change", "least_change_taken_as_resolved": "0.95 eV"}, "conduction offset": {"bar": "missed, with a mean error in a change of 0.70 eV, against a bar of 0.35 and 1.42 for predicting no change", "least_change_taken_as_resolved": "0.95 eV"}}}, "warnings": ["Nothing tests how far the two crystals would react in time, or whether this interface could be grown. Other faces, endings or oxygen contents can give very different values."], "caution": "Some of these results are doubtful; see the notes after them.", "substrate": {"formula": "InGaO3", "space_group": "P6_3/mmc", "lattice_lengths_A": [3.322, 3.322, 12.027], "face": "(11-20)", "cells_in_the_ending": 1, "outer_planes_before_relaxing": "In₂Ga₂O₆, In₂Ga₂O₆ at 1.7 Å", "on_the_relaxed_bare_face": "each element's outermost atom lies at a depth of 0.0 Å for O, 0.2 Å for In and 0.3 Å for Ga", "hse06_gap_eV": 3.3, "r2scan_rvv10_gap_without_spin_orbit_coupling_eV": 2.19, "spin_orbit_coupling_included": true, "bare_ionisation_energy_eV": 7.21, "bare_electron_affinity_eV": 3.91}, "film": {"formula": "BaTiO3", "space_group": "R3m", "lattice_lengths_A": [5.654, 5.654, 6.944], "face": "(11-20)", "cells_in_the_ending": 1, "outer_planes_before_relaxing": "O, BaTiO at 1.4 Å, O₂ at 2.8 Å (the cut goes through a plane of O₂, and leaves it partly filled, with O)", "on_the_relaxed_bare_face": "each element's outermost atom lies at a depth of 0.0 Å for O, 1.1 Å for Ba and 1.2 Å for Ti", "note": "The lattice lengths are the unstrained crystal's, and the bare levels the strained film's.", "hse06_gap_eV": 3.67, "r2scan_rvv10_gap_without_spin_orbit_coupling_eV": 2.6, "spin_orbit_coupling_included": true, "bare_ionisation_energy_eV": 7.03, "bare_electron_affinity_eV": 3.36}, "fit": "3 cells of BaTiO₃(11-20) on 1 of InGaO₃(11-20), with [1-102] along [1-100], in 69.2 Å² and 215 atoms; the film is strained by +1.6% and +0.2% in the plane and +0.2% along its normal", "values": {"valence_offset_eV": 0.37, "conduction_offset_eV": 0.74, "work_of_separation_J_per_m2": 1.43, "shortest_distance_across_A": 1.9, "interface_dipole_eV": 0.19, "alignment": "staggered (type II), with the lower conduction edge in InGaO₃ and the higher valence edge in BaTiO₃"}, "standard_errors": {}, "definitions": {"valence_offset_eV": "The film's valence edge less the substrate's.", "conduction_offset_eV": "The film's conduction edge less the substrate's.", "work_of_separation_J_per_m2": "The energy to part the interface into two relaxed slabs, with the film still strained.", "shortest_distance_across_A": "The shortest distance between an atom of the substrate and one of the film.", "interface_dipole_eV": "How far joining raises the film's levels against the substrate's, from where a common vacuum level puts them."}, "search": ["the learned potential PET-MAD, with D3's dispersion, relaxed 32 placings, and has a work of separation of 1.47 J/m² for this one", "InGaO₃ ends, before relaxing and in one cell of its face, in In₂Ga₂O₆, In₂Ga₂O₆ at 1.7 Å", "BaTiO₃ ends, before relaxing and in one cell of its face, in O, BaTiO at 1.4 Å, O₂ at 2.8 Å (the cut goes through a plane of O₂, and leaves it partly filled, with O)"], "other_endings": [], "bonding": "shortest distance across 1.90 Å (O–Ga, the film's atom first); contacts within 1.17 times their covalent radii and 0.7 Å of both atoms' shortest: O–Ga 1.4 per nm² at 1.90 Å, O–In 4.3 per nm² at 2.07–2.31 Å, Ti–O 2.9 per nm² at 2.23–2.31 Å, Ba–O 5.8 per nm² at 2.77–2.99 Å, Ba–Ga 1.4 per nm² at 3.13 Å", "structure": {"cell_A": [[5.753, 0.0, 0.0], [0.0, 12.027, 0.0], [0.0, 0.0, 51.2]], "symbols": "In In Ga Ga O O O O O O In In Ga Ga O O O O O O In In Ga Ga O O O O O O In In Ga Ga O O O O O O In In Ga Ga O O O O O O In In Ga Ga O O O O O O In In Ga Ga O O O O O O In In Ga Ga O O O O O O In In Ga Ga O O O O O O In In Ga Ga O O O O O O In In Ga Ga O O O O O O O Ba Ti O O O Ba Ti O O O Ba Ti O O O Ba Ti O O O Ba Ti O O O Ba Ti O O O Ba Ti O O O Ba Ti O O O Ba Ti O O O Ba Ti O O O Ba Ti O O O Ba Ti O O O Ba Ti O O O Ba Ti O O O Ba Ti O O O Ba Ti O O O Ba Ti O O O Ba Ti O O O Ba Ti O O O Ba Ti O O O Ba Ti O O", "substrate_atoms": 110, "positions_from_the_learned_potential_A": [[5.73, 11.67, 7.05], [0.03, 5.65, 7.05], [4.19, 2.96, 7.13], [1.57, 8.97, 7.13], [0.24, 3.33, 6.95], [5.51, 9.35, 6.95], [4.14, 1.07, 6.89], [1.91, 10.85, 6.85], [1.61, 7.08, 6.89], [3.85, 4.84, 6.85], [2.87, 0.06, 8.47], [2.88, 6.08, 8.47], [1.09, 2.98, 8.58], [4.67, 9.0, 8.58], [2.98, 2.9, 8.59], [2.77, 8.91, 8.59], [0.97, 1.01, 8.49], [4.65, 10.97, 8.75], [4.79, 7.02, 8.49], [1.11, 4.96, 8.75], [5.74, 0.05, 10.26], [0.01, 6.07, 10.26], [3.88, 3.02, 10.28], [1.87, 9.03, 10.28], [0.05, 2.94, 10.21], [5.7, 8.95, 10.21], [3.82, 1.06, 10.26], [1.88, 10.99, 10.21], [1.93, 7.07, 10.26], [3.88, 4.97, 10.21], [2.88, 0.0, 11.9], [2.88, 6.01, 11.9], [0.96, 3.01, 11.9], [4.79, 9.02, 11.9], [2.88, 3.01, 11.9], [2.88, 9.02, 11.9], [0.96, 1.05, 11.9], [4.79, 10.98, 11.9], [4.79, 7.07, 11.9], [0.96, 4.96, 11.9], [5.75, 0.0, 13.56], [5.75, 6.01, 13.56], [3.84, 3.01, 13.56], [1.92, 9.02, 13.56], [5.75, 3.01, 13.56], [5.75, 9.02, 13.56], [3.84, 1.05, 13.56], [1.92, 10.98, 13.56], [1.92, 7.07, 13.56], [3.84, 4.96, 13.56], [2.88, 0.0, 15.22], [2.88, 6.01, 15.22], [0.96, 3.01, 15.22], [4.79, 9.02, 15.22], [2.88, 3.01, 15.22], [2.88, 9.02, 15.22], [0.96, 1.05, 15.22], [4.79, 10.98, 15.22], [4.79, 7.07, 15.22], [0.96, 4.96, 15.22], [5.75, 0.0, 16.88], [5.75, 6.01, 16.88], [3.84, 3.01, 16.88], [1.92, 9.02, 16.88], [5.75, 3.01, 16.88], [5.75, 9.02, 16.88], [3.84, 1.05, 16.88], [1.92, 10.98, 16.88], [1.92, 7.07, 16.88], [3.84, 4.96, 16.88], [2.88, 0.0, 18.54], [2.88, 6.01, 18.54], [0.96, 3.01, 18.54], [4.79, 9.02, 18.54], [2.88, 3.01, 18.54], [2.88, 9.02, 18.54], [0.96, 1.05, 18.54], [4.79, 10.98, 18.54], [4.79, 7.07, 18.54], [0.96, 4.96, 18.54], [5.71, 0.08, 20.21], [0.0, 5.98, 20.17], [3.87, 3.02, 20.24], [1.85, 9.05, 20.13], [0.03, 2.96, 20.19], [5.66, 9.02, 20.28], [3.77, 1.06, 20.22], [1.85, 10.97, 20.18], [1.84, 7.12, 20.07], [3.84, 4.97, 20.24], [2.77, 11.99, 21.84], [2.86, 6.31, 21.76], [1.15, 2.96, 21.79], [4.69, 9.06, 21.91], [3.09, 2.88, 22.06], [2.83, 8.88, 21.77], [0.96, 1.03, 21.91], [4.69, 11.13, 21.95], [4.85, 6.87, 22.01], [1.26, 4.94, 21.61], [0.02, 11.74, 23.69], [0.16, 5.57, 23.37], [4.19, 2.98, 23.64], [1.6, 8.95, 23.38], [0.12, 3.38, 23.2], [5.48, 9.17, 23.54], [4.12, 1.34, 24.55], [1.94, 10.85, 23.41], [1.79, 7.05, 23.41], [4.09, 4.69, 24.59], [1.01, 9.08, 44.35], [2.45, 11.1, 43.31], [5.55, 9.11, 43.12], [5.16, 11.07, 43.19], [0.92, 9.07, 41.7], [3.71, 9.07, 41.85], [5.32, 11.11, 40.34], [2.54, 9.17, 40.4], [2.39, 11.04, 40.39], [3.79, 9.07, 38.98], [0.91, 9.08, 38.94], [2.46, 11.11, 37.54], [5.42, 9.14, 37.54], [5.27, 11.04, 37.54], [0.91, 9.07, 36.15], [3.79, 9.08, 36.11], [5.34, 11.11, 34.71], [2.54, 9.14, 34.71], [2.4, 11.04, 34.71], [3.79, 9.07, 33.32], [0.91, 9.08, 33.28], [2.46, 11.11, 31.88], [5.42, 9.14, 31.88], [5.27, 11.04, 31.88], [0.91, 9.06, 30.53], [3.81, 9.06, 30.41], [5.37, 11.1, 29.05], [2.6, 9.17, 28.97], [2.41, 11.05, 29.05], [3.77, 9.09, 27.59], [0.88, 9.11, 27.72], [2.63, 11.24, 26.04], [0.01, 9.04, 26.14], [5.31, 10.9, 25.82], [1.61, 9.01, 25.28], [1.01, 1.06, 44.35], [2.45, 3.09, 43.31], [5.55, 1.09, 43.12], [5.16, 3.05, 43.19], [0.92, 1.06, 41.7], [3.71, 1.05, 41.85], [5.32, 3.09, 40.34], [2.54, 1.15, 40.4], [2.39, 3.03, 40.39], [3.79, 1.06, 38.98], [0.91, 1.06, 38.94], [2.46, 3.09, 37.54], [5.42, 1.12, 37.54], [5.27, 3.02, 37.54], [0.91, 1.06, 36.15], [3.79, 1.06, 36.11], [5.34, 3.09, 34.71], [2.54, 1.12, 34.71], [2.4, 3.02, 34.71], [3.79, 1.06, 33.32], [0.91, 1.06, 33.28], [2.46, 3.09, 31.88], [5.42, 1.12, 31.88], [5.27, 3.02, 31.88], [0.93, 1.05, 30.52], [3.81, 1.04, 30.43], [5.35, 3.08, 29.13], [2.56, 1.1, 29.02], [2.41, 2.99, 29.02], [3.84, 1.01, 27.62], [0.95, 0.99, 27.67], [2.45, 3.07, 26.24], [5.47, 1.26, 26.26], [5.34, 3.06, 26.45], [1.0, 1.08, 25.02], [1.01, 5.07, 44.35], [2.45, 7.1, 43.31], [5.55, 5.1, 43.12], [5.16, 7.06, 43.19], [0.92, 5.07, 41.7], [3.71, 5.06, 41.85], [5.32, 7.1, 40.34], [2.54, 5.16, 40.4], [2.39, 7.03, 40.39], [3.79, 5.07, 38.98], [0.91, 5.07, 38.94], [2.46, 7.1, 37.54], [5.42, 5.13, 37.54], [5.27, 7.03, 37.54], [0.91, 5.07, 36.15], [3.79, 5.07, 36.11], [5.34, 7.1, 34.71], [2.54, 5.13, 34.71], [2.4, 7.03, 34.71], [3.79, 5.07, 33.32], [0.91, 5.07, 33.28], [2.46, 7.1, 31.88], [5.42, 5.13, 31.88], [5.27, 7.03, 31.88], [0.94, 5.06, 30.53], [3.81, 5.05, 30.45], [5.36, 7.13, 29.06], [2.54, 5.18, 29.05], [2.41, 7.03, 29.04], [3.8, 5.06, 27.66], [0.92, 5.08, 27.75], [2.67, 6.88, 26.0], [5.48, 5.08, 26.32], [5.33, 7.1, 26.15], [1.07, 5.01, 25.16]], "relaxed_positions_A": [[5.73, 11.67, 7.05], [0.03, 5.65, 7.05], [4.19, 2.96, 7.13], [1.57, 8.97, 7.13], [0.24, 3.33, 6.95], [5.51, 9.35, 6.95], [4.14, 1.07, 6.89], [1.91, 10.85, 6.85], [1.61, 7.08, 6.89], [3.85, 4.84, 6.85], [2.87, 0.06, 8.47], [2.88, 6.08, 8.47], [1.09, 2.98, 8.58], [4.67, 9.0, 8.58], [2.98, 2.9, 8.59], [2.77, 8.91, 8.59], [0.97, 1.01, 8.49], [4.65, 10.97, 8.75], [4.79, 7.02, 8.49], [1.11, 4.96, 8.75], [5.74, 0.05, 10.26], [0.01, 6.07, 10.26], [3.88, 3.02, 10.28], [1.87, 9.03, 10.28], [0.05, 2.94, 10.21], [5.7, 8.95, 10.21], [3.82, 1.06, 10.26], [1.88, 10.99, 10.21], [1.93, 7.07, 10.26], [3.88, 4.97, 10.21], [2.88, 0.0, 11.9], [2.88, 6.01, 11.9], [0.96, 3.01, 11.9], [4.79, 9.02, 11.9], [2.88, 3.01, 11.9], [2.88, 9.02, 11.9], [0.96, 1.05, 11.9], [4.79, 10.98, 11.9], [4.79, 7.07, 11.9], [0.96, 4.96, 11.9], [5.75, 0.0, 13.56], [5.75, 6.01, 13.56], [3.84, 3.01, 13.56], [1.92, 9.02, 13.56], [5.75, 3.01, 13.56], [5.75, 9.02, 13.56], [3.84, 1.05, 13.56], [1.92, 10.98, 13.56], [1.92, 7.07, 13.56], [3.84, 4.96, 13.56], [2.88, 0.0, 15.22], [2.88, 6.01, 15.22], [0.96, 3.01, 15.22], [4.79, 9.02, 15.22], [2.88, 3.01, 15.22], [2.88, 9.02, 15.22], [0.96, 1.05, 15.22], [4.79, 10.98, 15.22], [4.79, 7.07, 15.22], [0.96, 4.96, 15.22], [5.75, 0.0, 16.88], [5.75, 6.01, 16.88], [3.84, 3.01, 16.88], [1.92, 9.02, 16.88], [5.75, 3.01, 16.88], [5.75, 9.02, 16.88], [3.84, 1.05, 16.88], [1.92, 10.98, 16.88], [1.92, 7.07, 16.88], [3.84, 4.96, 16.88], [2.88, 0.0, 18.54], [2.88, 6.01, 18.54], [0.96, 3.01, 18.54], [4.79, 9.02, 18.54], [2.88, 3.01, 18.54], [2.88, 9.02, 18.54], [0.96, 1.05, 18.54], [4.79, 10.98, 18.54], [4.79, 7.07, 18.54], [0.96, 4.96, 18.54], [5.72, 0.07, 20.22], [0.0, 5.98, 20.18], [3.88, 3.02, 20.25], [1.85, 9.05, 20.15], [0.03, 2.96, 20.18], [5.66, 9.02, 20.27], [3.78, 1.06, 20.21], [1.86, 10.97, 20.18], [1.84, 7.12, 20.07], [3.84, 4.97, 20.23], [2.78, 12.02, 21.87], [2.86, 6.29, 21.78], [1.15, 2.96, 21.79], [4.68, 9.06, 21.89], [3.09, 2.87, 22.05], [2.84, 8.86, 21.77], [0.96, 1.04, 21.9], [4.68, 11.13, 21.93], [4.85, 6.87, 22.01], [1.26, 4.94, 21.61], [-0.0, 11.69, 23.71], [0.14, 5.57, 23.39], [4.18, 2.97, 23.65], [1.6, 8.95, 23.4], [0.11, 3.37, 23.19], [5.49, 9.21, 23.5], [4.08, 1.32, 24.53], [1.95, 10.85, 23.4], [1.77, 7.06, 23.41], [4.06, 4.69, 24.55], [1.03, 9.07, 44.36], [2.48, 11.1, 43.32], [5.58, 9.1, 43.12], [5.19, 11.06, 43.2], [0.94, 9.07, 41.71], [3.73, 9.06, 41.86], [5.35, 11.11, 40.35], [2.57, 9.16, 40.41], [2.41, 11.04, 40.4], [3.81, 9.07, 38.99], [0.94, 9.07, 38.95], [2.49, 11.1, 37.55], [5.45, 9.13, 37.55], [5.3, 11.04, 37.55], [0.94, 9.07, 36.16], [3.81, 9.07, 36.12], [5.37, 11.1, 34.72], [2.57, 9.13, 34.72], [2.42, 11.04, 34.72], [3.81, 9.07, 33.33], [0.94, 9.07, 33.28], [2.49, 11.1, 31.89], [5.45, 9.13, 31.89], [5.3, 11.04, 31.89], [0.94, 9.06, 30.53], [3.83, 9.06, 30.41], [5.37, 11.09, 29.06], [2.61, 9.16, 28.98], [2.42, 11.05, 29.04], [3.78, 9.08, 27.59], [0.88, 9.1, 27.74], [2.61, 11.24, 26.07], [-0.01, 9.02, 26.19], [5.28, 10.88, 25.82], [1.59, 9.0, 25.3], [1.03, 1.05, 44.36], [2.48, 3.08, 43.32], [5.58, 1.09, 43.12], [5.19, 3.04, 43.2], [0.94, 1.05, 41.71], [3.73, 1.05, 41.86], [5.35, 3.09, 40.35], [2.57, 1.14, 40.41], [2.41, 3.02, 40.4], [3.81, 1.05, 38.99], [0.94, 1.05, 38.95], [2.49, 3.08, 37.55], [5.45, 1.11, 37.55], [5.3, 3.02, 37.55], [0.94, 1.05, 36.16], [3.81, 1.05, 36.12], [5.37, 3.08, 34.72], [2.57, 1.11, 34.72], [2.42, 3.02, 34.72], [3.81, 1.05, 33.33], [0.94, 1.05, 33.28], [2.49, 3.08, 31.89], [5.45, 1.11, 31.89], [5.3, 3.02, 31.89], [0.96, 1.04, 30.51], [3.83, 1.04, 30.43], [5.36, 3.07, 29.14], [2.56, 1.1, 29.05], [2.42, 2.98, 29.02], [3.84, 1.01, 27.62], [0.95, 1.0, 27.66], [2.43, 3.05, 26.23], [5.45, 1.24, 26.28], [5.33, 3.06, 26.44], [0.97, 1.05, 25.01], [1.03, 5.06, 44.36], [2.48, 7.09, 43.32], [5.58, 5.1, 43.12], [5.19, 7.05, 43.2], [0.94, 5.06, 41.71], [3.73, 5.06, 41.86], [5.35, 7.1, 40.35], [2.57, 5.15, 40.41], [2.41, 7.03, 40.4], [3.81, 5.06, 38.99], [0.94, 5.06, 38.95], [2.49, 7.09, 37.55], [5.45, 5.12, 37.55], [5.3, 7.03, 37.55], [0.94, 5.06, 36.16], [3.81, 5.06, 36.12], [5.37, 7.09, 34.72], [2.57, 5.12, 34.72], [2.42, 7.03, 34.72], [3.81, 5.06, 33.33], [0.94, 5.06, 33.28], [2.49, 7.09, 31.89], [5.45, 5.12, 31.89], [5.3, 7.03, 31.89], [0.97, 5.05, 30.52], [3.83, 5.05, 30.44], [5.36, 7.12, 29.08], [2.55, 5.16, 29.07], [2.42, 7.02, 29.04], [3.81, 5.04, 27.65], [0.92, 5.07, 27.74], [2.65, 6.86, 26.04], [5.46, 5.05, 26.36], [5.32, 7.1, 26.15], [1.05, 5.0, 25.16]], "largest_force_eV_per_A": 0.044}, "notes_on_the_results": {"warnings": ["The slab of BaTiO₃ carries a field, by which its levels are put 0.13 eV lower at the interface than in its middle. The values are less sure for that.", "BaTiO₃'s bare levels, and so the dipole, are those of its partly filled plane, and may be far from a real surface's. So may the line-up, where the crystals hardly bond."]}, "run_times": ["structure search with the learned potential PET-MAD and D3 (215 atoms): 945 s on 16 vCPUs (AMD EPYC).", "r²SCAN+rVV10 potentials and edges of a bulk crystal in our DFT code, 2 runs (5 to 10 atoms): 6 to 8 s each on 16 vCPUs (AMD EPYC, Intel Xeon).", "HSE06 band edges of a bulk crystal in our DFT code, 2 runs (5 to 10 atoms): 6 to 8 s each on 16 vCPUs (AMD EPYC).", "r²SCAN+rVV10 relaxation of a slab in our DFT code, 3 runs (105 to 215 atoms): 92 to 1,049 s each on 16 vCPUs (AMD EPYC).", "r²SCAN+rVV10 single point of a slab in our DFT code, 3 runs (105 to 215 atoms): 48 to 310 s each on 16 vCPUs (AMD EPYC)."]}